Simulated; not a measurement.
{"formula": "Fr2Pb2O3", "space_group": "I2_13", "property": "Bader charges", "method": {"name": "r²SCAN+rVV10, with Bader's analysis of the density", "program": "our DFT code", "known_error": "In our tests on over 100 crystals, our DFT code's and VASP's mean charges of an element differed by 0.01 e in the median, and by about 0.3 e at most, in perchlorates, where our DFT code's match a calculation with all the electrons."}, "notes": ["A Bader charge is not an oxidation state: in a salt it's usually smaller, and in an alloy it also counts how the atoms share the space.", "Our own script averages the atoms' charges, and gives any maximum of the density on a bond between two like atoms of a non-metal or metalloid to those atoms.", "The values leave out spin–orbit coupling.", "The remaining notes are on the crystal's structure and ground state.", "Nearly all the compounds of Fr from which the hull is built are copies of like elements' compounds, so a missing competing phase is likelier than usual.", "The gap in r²SCAN+rVV10 is typically 20 to 30% too narrow, by our tests.", "With spin–orbit coupling a gap in r²SCAN+rVV10 is usually too narrow, so it needn't be nearer the real one than the gap without."], "structure": {"cell": {"a": 9.141}, "sites": [["Fr", "8a", 0.0027, 0.0027, 0.0027], ["Pb", "8a", 0.2369, 0.2369, 0.2369], ["O", "12b", 0.2515, 0, 0.25]], "relaxed_in": "r²SCAN+rVV10", "starting_structure": "a guess, made by putting other elements into another crystal's structure, with its cell estimated from like compounds, by learned potentials and a fit to DFT's volumes"}, "values": {"mean_charges_e": {"Fr": 0.81, "Pb": 1.13, "O": -1.29}, "mean_basin_volumes_Å3": {"Fr": 40.0, "Pb": 31.0, "O": 16.4}}, "ground_state": {"method": "r²SCAN+rVV10", "program": "our DFT code", "energy_above_hull_meV_per_atom": 0, "magnetic_order": "none"}, "run_times": {"this_property": ["Our DFT code, r²SCAN+rVV10 single point with Bader charges (14 atoms, 5×5×5 k-mesh): 46 s on 4 vCPUs (Intel Xeon)."]}}